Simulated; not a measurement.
{"formula": "Ba8As5Se", "space_group": "I-4", "property": "orbital make-up of the electronic states", "method": {"name": "r²SCAN+rVV10, with Löwdin's projections of the states", "program": "our DFT code", "known_error": "In our tests on 61 crystals, our DFT code and VASP agreed within 0.05 eV on a centre and 1 point on a share nine times in ten, but another choice of orbitals often changes a share by 10 to 60% of itself, and typically moves a centre by 0.1 eV, or by 0.3 for an early metal's d and 0.7 for a metal's p."}, "notes": ["Our DFT code projects the states on free atoms' orbitals, made orthogonal by Löwdin's method, and our own script averages over energy, so counts and shares are approximate.", "A shell's centre is the mean energy of the middle 80% of its filled states, over all its element's atoms, and its marks are the means around their 10% and 90% points. Its count includes its share of the bonds, so a formally empty shell has one too.", "Energies are from the Fermi level, and states are counted down to −17 eV. A shell may have gaps between its marks, so its centre is a mean and needn't be a level. Weight in a distant band can pull a mark far out, and the centre too.", "Densities of states are of both spins, and are converged to about 5%, except beside narrow peaks and in dips. Those at the Fermi level are averaged over about 0.1 eV, so beside a steep edge they take in its tail.", "The rest of the states lies in shells that aren't named, such as most elements' outer s, or in no orbital, as between the atoms. Most metals' empty p shells aren't projected on, so their neighbours' counts and shares take in part of that weight.", "The empty d shell of Ba is projected on for the shares, and not for the counts.", "The d shell of Ba is wide enough to take in part of the neighbours' states, so its weight at the Fermi level can be too high.", "These states are calculated without spin–orbit coupling, which would split Ba 5p and Se 4p."], "structure": {"cell": {"a": 9.918, "c": 9.891}, "sites": [["Ba", "8g", 0.0712, 0.1786, 0.3052], ["Ba", "8g", 0.0695, 0.3188, 0.9425], ["As", "2a", 0, 0, 0], ["As", "8g", 0.1265, 0.2486, 0.624], ["Se", "2c", 0, 0.5, 0.25]], "relaxed_in": "r²SCAN+rVV10", "starting_structure": "a guess, made by putting other elements into another crystal's structure, and relaxing or resizing it with learned potentials"}, "values": {"filled_shells": {"Ba 5p": {"electrons_per_atom": 6.0, "centre_eV": -12.95, "lower_mark_eV": -13.4, "upper_mark_eV": -12.4}, "As 4s": {"electrons_per_atom": 1.8, "centre_eV": -8.68, "lower_mark_eV": -9.7, "upper_mark_eV": -8.5}, "As 4p": {"electrons_per_atom": 4.9, "centre_eV": -0.69, "lower_mark_eV": -1.5, "upper_mark_eV": -0.1}, "Se 4p": {"electrons_per_atom": 5.4, "centre_eV": -2.28, "lower_mark_eV": -2.4, "upper_mark_eV": -1.5}}, "states_at_the_fermi_level_per_eV_per_atom": 0.81, "mean_states_per_eV_per_atom_in_ranges_from_the_fermi_level": {"−1.5 to 0 eV": 1.35, "−0.3 to 0 eV": 1.39, "0 to 0.3 eV": 0.26, "0 to 1.5 eV": 0.051}, "shares_at_the_fermi_level_percent": {"As 4p": 76, "Ba 5d": 18, "Se 4p": 1, "the rest": 5}, "states_at_the_fermi_level_per_eV_per_atom_of_its_element": {"Ba 5d": 0.26, "As 4s": 0.006, "As 4p": 1.73, "Se 4p": 0.097}}, "ground_state": {"method": "r²SCAN+rVV10", "program": "our DFT code", "energy_above_hull_meV_per_atom": 0, "magnetic_order": "none"}, "notes_on_the_results": {"notes": ["Within 1.5 eV of the Fermi level the density of states, per eV and atom and averaged over about 0.1 eV, is highest (1.77) at −0.75 eV. It stays above half of that from −1.08 to −0.03 eV. Unaveraged, it is under 0.002, as in a gap or a very light band, from about +0.24 to +1.69 eV.", "The remaining notes are on the crystal's structure and ground state.", "The ground state's Fermi level lies about 0.2 eV below a gap of about 1.4 eV, with 1 hole between them for every 14 atoms."]}, "run_times": {"this_property": ["Our DFT code, r²SCAN+rVV10 single point with density of states, 2 runs (14 atoms, 5×5×5 k-mesh, 10×10×10 k-mesh for the density of states): 75 s to 2.0 min each on 16 vCPUs (AMD EPYC).", "Of these, the runs added for the analysis of the shells (methods run: r²SCAN+rVV10) used 20 vCPU-minutes.", "Of these, the runs added for the analysis of the Fermi level (methods run: r²SCAN+rVV10) used 32 vCPU-minutes.", "A calculation may also rest on runs that weren't added for it."]}}